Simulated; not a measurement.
{"formula": "Y10Ga3As3", "space_group": "P-62m", "property": "plasma frequency and Fermi velocity", "method": {"name": "r²SCAN", "program": "The DFT code and BoltzTraP2 26.3.1", "known_error": "In our tests on 28 metals, its plasma frequencies missed the measured ones by 13% in the median and were mostly too high, most of all in the magnets Fe and FeSn, at 1.7 and 2.6 times the measured."}, "notes": ["BoltzTraP2 interpolated the bands from 330 irreducible k-points. The sums over the Fermi surface are at 300 K, without spin–orbit coupling. The plasma frequency is Drude's, unscreened. All electrons are taken to have one mean free path λ, which isn't calculated. Correlations that make electrons heavier are left out.", "These are the figures of the magnetic order that is given, and can change much with that order."], "caution": "The crystal's structure or ground state is in some doubt; see the notes after the results.", "values": {"plasma_frequency_eV": 1.39, "rms_fermi_velocity_1e5_m_per_s": 2.15, "resistivity_times_mean_free_path_1e-16_ohm_m2": 60.7, "lowest_plasma_frequency_eV": 1.17, "highest_plasma_frequency_eV": 1.49, "resistivity_times_mean_free_path_along_best_axis_1e-16_ohm_m2": 58.6, "resistivity_times_mean_free_path_along_worst_axis_1e-16_ohm_m2": 65.2, "spin_polarisation_of_current_percent": 42}, "structure": {"cell": {"a": 8.499, "c": 6.442}, "sites": [["Y", "3f", 0.2412, 0, 0], ["Y", "3g", 0.7566, 0, 0.5], ["Y", "4h", "1/3", "2/3", 0.2478], ["Ga", "3f", 0.6046, 0, 0], ["As", "3g", 0.391, 0, 0.5]], "relaxed_in": "r²SCAN", "starting_structure": "a guess, made by putting other elements into a known structure and scaling its cell"}, "ground_state": {"method": "r²SCAN", "program": "dft", "energy_above_hull_meV_per_atom": 32, "magnetic_order": "ferromagnetic", "kind_of_order_is_decided_in_this_method": false}, "notes_on_the_results": {"notes": ["The plasma frequency is 1.49 eV in the ab plane and 1.17 along c, with a root mean square of 1.39.", "The resistivity times λ is 58.6 × 10⁻¹⁶ Ω m² in the ab plane and 65.2 along c, with a harmonic mean of 60.7.", "The mean plasma frequency is 1.18 eV for the majority spin and 0.75 eV for the minority spin, which add in squares. In these sums the two spins have 0.19 and 0.22 states per eV and atom, with root-mean-square velocities of 2.66 and 1.58 × 10⁵ m/s. With one relaxation time, the current's spin polarisation is 42%, in favour of the majority spin.", "The remaining notes are on the crystal's structure and ground state.", "The magnetic order is undecided, since the lowest states are too close to rank with confidence. DFT often gives a metal weak moments that the real one lacks, so this one's may not be real."]}, "run_times": {"this_property": ["r²SCAN single point with band energies, 7 runs (16 atoms, 288 k-points, spin-polarised): from 43 s (bands at 60 k-points) to 3.3 min (bands at 320 k-points) on 16 vCPUs, summing to 12 min.", "BoltzTraP2, band interpolation and Boltzmann transport, 4 runs (16 atoms): from 3 s (16 bands, 28 irreducible k-points) to 6 s (18 bands, 330 irreducible k-points) on 4 vCPUs (AMD EPYC), summing to 17 s.", "Together these used 3.2 vCPU-hours."]}}